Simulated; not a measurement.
{"formula": "CaTa2O3(PO4)2", "space_group": "C2/c", "property": "effective masses", "method": {"name": "r²SCAN without spin–orbit coupling or phonons, as the bare bands' conductivity masses, averaged over each edge's carriers at 300 K", "program": "The DFT code and BoltzTraP2 26.3.1", "known_error": "We have no test on bands as narrow as its holes', whose masses depend strongly on the functional, and whose real carriers often hop as small polarons, while in our tests the electrons' masses of 12 semiconductors were 8% off HSE06's."}, "notes": ["A carrier's mass is the harmonic mean over directions.", "The distance to the next band is the least at one k-point, among the states within 0.1 eV of the edge.", "Spin–orbit coupling on its heavy atoms can change the masses markedly.", "Coordinates of k are in the reciprocal axes of the conventional cell.", "The remaining notes are on the crystal's structure and ground state.", "In a wide-gap oxide of Ti, V, Nb, Ta, Mo or W, the gap in r²SCAN is typically 0 to 15% below the measured edge of absorption, by our tests."], "caution": "Some of these results are doubtful; see the notes after them.", "values": {"electron_mass_mₑ": 1.9, "electron_masses_by_direction_mₑ": {"at 2° from c": 0.67, "along b": 22, "at 2° from the normal to the bc plane": 28}, "electron_density_of_states_mass_mₑ": 4.8, "effective_density_of_conduction_states_at_300_K_per_cm3": 2.7e+20, "conduction_bottom_at": "zone-boundary point k = (1, 0, 0)", "distance_to_the_next_conduction_band_eV": 0.0, "hole_mass_mₑ": 4.4, "hole_masses_by_direction_mₑ": {"at 20° from [10−1]": 2.6, "at 32° from [101]": 5.3, "along b": 9.5}, "hole_density_of_states_mass_mₑ": 4.1, "effective_density_of_valence_states_at_300_K_per_cm3": 2.1e+20, "valence_top_at": "Γ", "distance_to_the_next_valence_band_eV": 0.05}, "structure": {"cell": {"a": 14.969, "b": 10.793, "c": 5.225, "beta": 93.75}, "sites": [["Ca", "4e", 0, 0.1057, 0.25], ["Ta", "8f", 0.1245, 0.3795, 0.2329], ["P", "8f", 0.1482, 0.1671, 0.7431], ["O", "4e", 0, 0.3319, 0.25], ["O", "8f", 0.0841, 0.0689, 0.6352], ["O", "8f", 0.1117, 0.4756, 0.9268], ["O", "8f", 0.1199, 0.2154, 0.0045], ["O", "8f", 0.1502, 0.2743, 0.5491], ["O", "8f", 0.244, 0.1149, 0.7868]], "relaxed_in": "r²SCAN", "starting_structure": "a guess, made by putting other elements into another crystal's structure, and relaxing or resizing it with learned potentials"}, "ground_state": {"method": "r²SCAN", "program": "dft", "energy_above_hull_meV_per_atom": 0, "magnetic_order": "none"}, "notes_on_the_results": {"notes": ["With spin–orbit coupling the conduction bottom is at Γ, so the electrons' masses may differ from these."]}, "run_times": {"this_property": ["r²SCAN single point with band energies, 5 runs (32 atoms, 30 k-points): from 18 s (bands at 39 k-points) to 68 s (bands at 320 k-points) on 16 vCPUs (AMD EPYC), summing to 3.6 min.", "BoltzTraP2, band interpolation and Boltzmann transport (32 atoms, 13 bands, 526 irreducible k-points): 6 s on 4 vCPUs (Intel Xeon).", "Together these used 59 vCPU-minutes."]}}